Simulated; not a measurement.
{"formula": "Ba5Rh2O9", "space_group": "P321", "property": "orbital make-up of the electronic states", "method": {"name": "r²SCAN, with Löwdin's projections of the states", "program": "our DFT code", "known_error": "In our tests on 61 crystals, our DFT code and VASP agreed within 0.05 eV on a centre and 1 point on a share nine times in ten, but another choice of orbitals often changes a share by 10 to 60% of itself, and typically moves a centre by 0.1 eV, or by 0.3 for an early metal's d and 0.7 for a metal's p."}, "notes": ["Our DFT code projects the states on free atoms' orbitals, made orthogonal by Löwdin's method, and our own script averages over energy, so counts and shares are approximate.", "A shell's centre is the mean energy of the middle 80% of its filled states, over all its element's atoms, and its marks are the means around their 10% and 90% points. Its count includes its share of the bonds, so a formally empty shell has one too.", "What a shell has below the lowest energy that is counted, as in the 2s bands of N, O and F, is left out, so its count can be short.", "Energies are from the Fermi level, and states are counted down to −12 eV, or −17 for Ba 5p. A shell may have gaps between its marks, so its centre is a mean and needn't be a level. Weight in a distant band can pull a mark far out, and the centre too.", "Densities of states are of both spins, and are converged to about 5%, except beside narrow peaks and in dips. Those at the Fermi level are averaged over about 0.1 eV, so beside a steep edge they take in its tail.", "The rest of the states lies in shells that aren't named, such as most elements' outer s, or in no orbital, as between the atoms. Most metals' empty p shells aren't projected on, so their neighbours' counts and shares take in part of that weight.", "The empty d shell of Ba is projected on for the shares, and not for the counts.", "The d shell of Ba is wide enough to take in part of the neighbours' states, so its weight at the Fermi level can be too high.", "These states are calculated without spin–orbit coupling, which would split Ba 5p.", "The remaining notes are on the crystal's structure and ground state.", "Without a U, r²SCAN can turn an insulating oxide or halide with moments into a metal.", "r²SCAN can give a metal moments that are too large, or that the real one lacks, and can choose the wrong order."], "caution": "The crystal's structure or ground state is in some doubt; see the notes after the results.", "values": {"filled_shells": {"Ba 5p": {"electrons_per_atom": 5.8, "centre_eV": -11.85, "lower_mark_eV": -12.4, "upper_mark_eV": -10.6}, "Rh 4d": {"electrons_per_atom": 7.0, "centre_eV": -3.44, "lower_mark_eV": -5.7, "upper_mark_eV": -0.4}, "O 2p": {"electrons_per_atom": 5.1, "centre_eV": -2.84, "lower_mark_eV": -5.3, "upper_mark_eV": -1.1}}, "states_at_the_fermi_level_per_eV_per_atom": 0.4, "mean_states_per_eV_per_atom_in_ranges_from_the_fermi_level": {"−1.5 to 0 eV": 0.45, "−0.3 to 0 eV": 0.32, "0 to 0.3 eV": 0.28, "0 to 1.5 eV": 0.083}, "shares_at_the_fermi_level_percent": {"Rh 4d": 49, "O 2p": 43, "Ba 5d": 5, "the rest": 3}, "states_at_the_fermi_level_per_eV_per_atom_of_its_element": {"Ba 5d": 0.063, "Rh 4d": 1.57, "O 2p": 0.31}}, "structure": {"cell": {"a": 10.146, "c": 8.842}, "sites": [["Ba", "1a", 0, 0, 0], ["Ba", "2d", "1/3", "2/3", 0.2456], ["Ba", "3e", 0.6334, 0, 0], ["Ba", "3f", 0.673, 0, 0.5], ["Ba", "6g", 0.0331, 0.3362, 0.7375], ["Rh", "2c", 0, 0, 0.3527], ["Rh", "2d", "1/3", "2/3", 0.597], ["Rh", "2d", "1/3", "2/3", 0.8938], ["O", "3f", 0.1522, 0, 0.5], ["O", "6g", 0.0089, 0.8368, 0.2255], ["O", "6g", 0.1687, 0.6497, 0.745], ["O", "6g", 0.1777, 0.4924, 0.0221], ["O", "6g", 0.1784, 0.4996, 0.4714]], "relaxed_in": "r²SCAN", "starting_structure": "a guess, made by putting other elements into another crystal's structure, and relaxing or resizing it with learned potentials"}, "ground_state": {"method": "r²SCAN", "program": "our DFT code", "energy_above_hull_meV_per_atom": 0, "magnetic_order": "ferromagnetic", "kind_of_order_is_decided_in_this_method": false}, "notes_on_the_results": {"notes": ["Within 1.5 eV of the Fermi level the density of states, per eV and atom and averaged over about 0.1 eV, is highest (1.06) at −0.45 eV. It stays above half of that from −0.62 to −0.28 eV. Within 1.5 eV of the Fermi level it is lowest (0.000) at +1.40 eV.", "The remaining notes are on the crystal's structure and ground state.", "The magnetic order is undecided, since the lowest states are too close to rank with confidence.", "The Rh ions lie on a symmetry axis and, by a rough count from the net moment, may have their d level partly filled. Uniform strains that split it led to no clearly lower state, but no run started from a Jahn–Teller distortion that alternates from ion to ion. So r²SCAN could have missed a gap that needs such a distortion, or an order of the orbitals or charges.", "The ground state's Fermi level lies about 0.5 eV below a gap of about 1.7 eV, with 6 holes between them for every 48 atoms.", "The ground state leaves out spin–orbit coupling, which is strong on Rh, and can change or remove the moments, and with them the order and any gap."]}, "run_times": {"this_property": ["Our DFT code, r²SCAN single point with density of states, 2 runs (48 atoms, 4×4×4 k-mesh, 8×8×8 k-mesh for the density of states, spin-polarised): 15 to 18 min each on 16 vCPUs (AMD EPYC).", "Of these, the runs added for the analysis of the shells (methods run: r²SCAN) used 4.7 vCPU-hours.", "Of these, the runs added for the analysis of the Fermi level (methods run: r²SCAN) used 4.1 vCPU-hours.", "A calculation may also rest on runs that weren't added for it."]}}